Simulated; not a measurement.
{"property": "nucleation of a metal on a surface: a small cluster, flat against heaped", "metal": "Pt", "atoms": 6, "substrate": "β-Si₃N₄(10-10) with 4.5 NH₂ and 4.5 NH per nm²", "series": ["Pt clusters on β-Si₃N₄(10-10) with 4.5 NH₂ and 4.5 NH per nm², by the number of atoms", "Clusters of 6 atoms on β-Si₃N₄(10-10) with 4.5 NH₂ and 4.5 NH per nm², by the metal", "Clusters of 6 Pt atoms, by the substrate"], "slab": "The slab was cut from the bulk crystal, with six planes of Si. Its lowest layers are held at the bulk's places, and their cut bonds are capped with H. Its top was annealed with the learned potential PET-MAD-S 1.6, and r²SCAN+rVV10 then chose among several forms. Its cell has 120 atoms.", "method": "Plane-wave PAW DFT, with a dipole correction, a 2×2 k-mesh and 0.03 eV of Gaussian smearing, from which the energies are extrapolated to none. r²SCAN+rVV10 (cutoff 570 eV) chose the structures. PBEsol (510 eV) and rev-vdW-DF2 (510 eV) relaxed those again wherever they give a value, with no wider search. All are on r²SCAN+rVV10's lattice. HSE06+D3(BJ) (510 eV) gives single points on r²SCAN+rVV10's structures. In the DFT code each final energy had a search for lower electronic states with collinear spins, which doesn't try every magnetic order. There is no spin–orbit, zero-point or thermal term, and no vibrations were calculated. The free atom is in each method's lowest state, which needn't be the real atom's.", "search": "The learned potentials PET-MAD-S v1.6.0 and PET-OMat-S v1.0.0 (with D3) and a third one relaxed 578 random, grown and altered starts, some of them as deep as the lone adatom, and any that split or came within 4.3 Å of its periodic image was dropped. r²SCAN+rVV10 at 450 eV on a 1×1 k-mesh shifted off Γ began to relax 45 of their low structures, and went on with 9, of which 3 had the full settings. A potential also chose some of the relaxations' steps, but every structure here ends on DFT's own forces (at most 0.06 eV/Å, or 0.08 in the other relaxed methods).", "definitions": "A cluster is heaped if an atom sits on top of others, or stands over 1.2 Å above one and clearly further from the slab, so an upright one counts. Any other is called flat, and can be tilted, puckered or even three-dimensional. Either may be a saddle. One under which a bond of the slab has parted counts apart, as reacted. Reactions, alloying and defects weren't searched for. But for their difference, the energies are of the lower of flat and heaped, and a positive binding is a gain.", "known_errors": "This method missed our own marks against measurements. In r²SCAN+rVV10, dimers' binding on metals had a median error of 47% (0.09 eV; always guessing the measured median gives 34%), too strong in 6 of 14, with the right sign in 10 of 11 changes over 0.1 eV. Lone atoms' binding, nearly all on metals, had a median error of 26% (0.53 eV; always guessing the measured median gives 15%), too strong in 21 of 26, with the right sign in 48 of 62 changes over 0.1 eV. Whether the flat cluster of six is the lower gave the observed wetting in 50 of 59 pairs, and wrongly said 'wets' in 9 and 'does not wet' in 0, while guessing that metals alone are wetted gets 50. No nitride, silica or passivated face was among these. A search of twice the effort from another seed, on 25 random pairs of this sort, ended over 0.1 eV lower for 8 of 129 structures and as much higher for 1 (by at most 1.2 eV, or 11% of that one's binding against free atoms). It found 6 forms that the first hadn't, and missed 3. With a denser mesh (and a metal one layer thicker) or a wider sheet, the binding per atom of 12 clusters of four against free atoms moved by at most 0.09 eV (2%). Heaped less flat moved by at most 0.11 eV (10% of its mean size), but for one case whose new search missed the lowest heap, by 2.0 eV.", "doubts": ["Some of these results are doubtful; see the notes after them."], "note": "Its flat form's atoms differ in height by 1.2 Å, so that form isn't a level layer.", "energies_eV": {"heaped less flat, for the whole cluster (positive if flat is lower)": {"r²SCAN+rVV10": 0.51, "PBEsol": 0.22, "rev-vdW-DF2": 0.44, "HSE06+D3(BJ)": 0.31}, "binding per atom, against lone adatoms": {"r²SCAN+rVV10": 1.61, "PBEsol": 1.29, "rev-vdW-DF2": 1.51, "HSE06+D3(BJ)": 1.29}, "binding of the last atom, against a lone adatom": {"r²SCAN+rVV10": 2.25, "PBEsol": 1.91, "rev-vdW-DF2": 2.03}, "energy per atom over the bulk metal": {"r²SCAN+rVV10": 1.75, "PBEsol": 1.76, "rev-vdW-DF2": 1.61}, "binding per atom, against free atoms": {"r²SCAN+rVV10": 4.36, "PBEsol": 4.66, "rev-vdW-DF2": 4.3, "HSE06+D3(BJ)": 3.97}, "binding against two clusters, of 4 and 2 atoms": {"r²SCAN+rVV10": 2.74, "PBEsol": 2.97, "rev-vdW-DF2": 2.84, "HSE06+D3(BJ)": 2.76}, "binding against two clusters, of 3 and 3 atoms": {"r²SCAN+rVV10": 2.3, "PBEsol": 1.86, "rev-vdW-DF2": 2.0}}, "agreement_on_the_sign": {"heaped less flat, for the whole cluster (positive if flat is lower)": "all 4 methods agree", "binding per atom, against lone adatoms": "all 4 methods agree"}, "reacted_over_the_lowest_intact_in_r²SCAN+rVV10_eV": -0.24, "structures_in_r²SCAN+rVV10": {"surface_cell_ang": [[11.56, 0.0], [-1.57, 11.45]], "flat": {"shape": "three-dimensional", "raised_atoms": 0, "distances_between_neighbours_ang": [2.44, 2.45, 2.47, 2.47, 2.5, 2.54, 2.55, 2.56], "each_atom's_nearest_in_the_slab_ang": ["H 3.28", "H 3.35", "N 2.11", "H 2.32", "N 2.11", "N 2.11, N 2.13"], "heights_over_the_clean_slab's_highest_atom_but_H_ang": [1.62, 1.78, 0.61, 0.96, 0.69, 0.62], "largest_move_of_a_slab_atom_but_H_ang": 0.36, "bader_charge_e": -0.65, "atoms'_Hirshfeld_moments_muB": [0.0, 0.0, 0.0, 0.0, 0.0, 0.0], "moment_of_the_cell_muB": 0.0, "highest_filled_and_lowest_empty_level_on_the_mesh_from_the_vacuum_eV": [-4.49, -3.45], "binding_within_the_cluster_lifted_off_and_frozen_eV": 18.91, "binding_of_that_frozen_cluster_to_the_slab_eV": 7.25, "distance_to_its_periodic_image_ang": 7.0, "atoms_from_its_middle_ang": ["Pt -0.13 0.98 0.58", "Pt 1.71 -0.76 0.73", "Pt -1.54 -0.74 -0.43", "Pt -2.46 1.62 -0.09", "Pt 0.34 -2.48 -0.36", "Pt 2.09 1.39 -0.43"], "nearest_slab_atoms_ang": ["N -0.73 -4.17 -1.03", "N -2.98 -2.15 -1.05", "N 2.01 3.41 -1.05", "N 4.12 1.55 -1.03", "H -1.79 1.34 -2.29", "H 1.13 3.77 -0.67", "H -3.89 -1.76 -0.78", "H -0.16 -4.99 -0.80", "H 0.31 -0.52 -2.30", "H 4.64 0.75 -0.67", "H -2.87 -3.02 -0.54", "H 2.75 3.95 -0.62", "H 4.55 2.37 -0.60", "H -1.61 -4.31 -0.55", "H 2.26 -2.21 -2.36", "H -4.76 0.01 -0.40", "H -3.56 2.93 -2.41", "Si -2.94 -2.18 -2.82", "Si -0.75 -4.10 -2.81", "H -0.87 4.32 -0.74", "Si 2.04 3.52 -2.82", "Si 4.23 1.61 -2.81", "N -1.70 1.45 -3.32", "N 3.18 0.42 -3.46", "N 0.99 2.35 -3.47"]}, "heaped": {"shape": "three-dimensional", "raised_atoms": 3, "distances_between_neighbours_ang": [2.48, 2.48, 2.5, 2.5, 2.53, 2.54, 2.57, 2.61, 2.97], "each_atom's_nearest_in_the_slab_ang": ["H 2.85, H 2.99", "N 2.10, N 2.21, H 2.40", "N 2.13, N 2.15, H 2.45", "H 3.09", "N 2.09", "H 2.41, H 2.46, H 2.48"], "heights_over_the_clean_slab's_highest_atom_but_H_ang": [1.13, -0.64, 0.65, 1.61, 0.48, 1.03], "largest_move_of_a_slab_atom_but_H_ang": 0.56, "bader_charge_e": -0.68, "atoms'_Hirshfeld_moments_muB": [0.0, 0.0, 0.0, 0.0, 0.0, 0.0], "moment_of_the_cell_muB": 0.0, "highest_filled_and_lowest_empty_level_on_the_mesh_from_the_vacuum_eV": [-4.24, -3.51], "binding_within_the_cluster_lifted_off_and_frozen_eV": 18.0, "binding_of_that_frozen_cluster_to_the_slab_eV": 7.65, "distance_to_its_periodic_image_ang": 7.0, "atoms_from_its_middle_ang": ["Pt -0.23 0.02 0.42", "Pt 0.89 -1.34 -1.35", "Pt 1.94 1.13 -0.06", "Pt 1.98 -1.22 0.90", "Pt -2.71 -0.45 -0.23", "Pt -1.88 1.87 0.32"], "nearest_slab_atoms_ang": ["N -3.59 -2.29 -0.67", "N -0.15 -0.50 -2.96", "N 3.88 1.75 -0.69", "N 1.23 3.06 -0.69", "N 2.06 -2.39 -2.91", "H -0.84 -0.02 -2.36", "H -2.38 1.29 -1.96", "H 0.24 2.84 -0.45", "H -1.37 4.16 -0.46", "H -5.21 -0.28 -0.12", "H 2.66 -2.98 -2.33", "H -4.52 -2.33 -0.26", "H -3.01 -3.08 -0.33", "H 1.55 3.76 -0.03", "H 4.06 2.71 -0.41", "H 4.61 1.15 -0.31", "H -0.96 -3.32 -0.30", "Si -3.56 -2.22 -2.42", "Si 3.66 1.59 -2.44", "N 2.61 0.42 -3.19", "Si 0.95 0.74 -3.61", "H 4.80 -0.99 -0.34", "N -4.18 -0.71 -2.98", "Si 3.13 -1.17 -3.62", "N -5.93 -0.61 -0.77", "Si -1.07 -1.60 -3.98", "Si 1.41 3.43 -2.42", "N -2.30 1.38 -3.00", "Si 1.14 -3.49 -3.95"]}, "reacted": {"shape": "three-dimensional", "distances_between_neighbours_ang": [2.49, 2.5, 2.51, 2.54, 2.54, 2.55, 2.57, 2.76, 2.95], "each_atom's_nearest_in_the_slab_ang": ["N 2.10, N 2.10", "N 2.22, H 2.41", "H 3.63", "N 2.09, N 2.28", "H 2.12", "H 1.60, N 2.07"], "heights_over_the_clean_slab's_highest_atom_but_H_ang": [-0.77, 0.66, 1.79, 0.57, 1.06, -0.2], "slab_bonds_parted": {"H–N": 1}, "largest_move_of_a_slab_atom_but_H_ang": 0.64, "bader_charge_e": -0.09, "atoms'_Hirshfeld_moments_muB": [0.0, 0.0, 0.0, 0.0, 0.0, 0.0], "moment_of_the_cell_muB": 0.0, "highest_filled_and_lowest_empty_level_on_the_mesh_from_the_vacuum_eV": [-4.56, -3.48], "distance_to_its_periodic_image_ang": 7.2, "atoms_from_its_middle_ang": ["Pt -0.81 0.13 -1.29", "Pt -2.85 0.67 0.14", "Pt -0.69 1.16 1.27", "Pt 1.52 1.35 0.05", "Pt 0.62 -0.92 0.54", "Pt 2.21 -2.40 -0.72"], "nearest_slab_atoms_ang": ["H 2.00 -2.50 0.87", "N 2.69 -2.54 -2.73", "N 1.92 3.34 -0.47", "N -1.71 1.31 -2.77", "N 0.51 -0.60 -2.76", "H 1.10 -1.19 -2.12", "N -4.82 -0.20 -0.43", "N 3.71 1.09 -0.53", "H -2.70 -1.73 -0.02", "H -2.39 1.81 -2.18", "H 3.66 0.08 -0.35", "H -4.71 -1.12 0.02", "H 1.15 3.95 -0.17", "H 2.77 3.68 -0.03", "H 4.21 1.54 0.23", "H -5.56 0.30 0.04", "H -0.43 -3.67 -0.02", "H 4.40 -4.15 -1.90", "Si -2.63 0.21 -3.79", "Si -0.43 -1.69 -3.78", "Si 2.03 3.40 -2.25", "N -3.23 -2.44 -0.54", "Si 3.72 -1.36 -3.36", "N 1.01 2.22 -3.00", "Si -0.62 2.54 -3.43", "Si 1.57 0.63 -3.43", "Si 1.79 -3.56 -3.74", "N -1.34 -2.74 -2.77", "N -3.55 -0.83 -2.80", "H 1.42 -5.54 0.04", "N 0.83 -4.64 -2.78"]}}, "states_in_HSE06+D3(BJ)": {"flat": {"moment_of_the_cell_muB": 0.0, "highest_filled_and_lowest_empty_level_on_the_mesh_from_the_vacuum_eV": [-4.98, -3.03]}, "heaped": {"moment_of_the_cell_muB": 0.0, "highest_filled_and_lowest_empty_level_on_the_mesh_from_the_vacuum_eV": [-4.55, -3.1]}, "clean slab": {"band_edges_from_the_vacuum_on_a_2x2_mesh_through_Gamma_eV": [-5.44, -0.76]}, "D3's_part_of_heaped_less_flat_which_can_jump_with_coordination_eV": -0.27}, "lone_adatom": {"binding_against_the_free_atom_eV": {"r²SCAN+rVV10": 2.75, "PBEsol": 3.37, "rev-vdW-DF2": 2.79, "HSE06+D3(BJ)": 2.69}, "in_r²SCAN+rVV10": {"each_atom's_nearest_in_the_slab_ang": ["N 2.10, H 2.12, N 2.13"], "heights_over_the_clean_slab's_highest_atom_but_H_ang": [-0.68], "largest_move_of_a_slab_atom_but_H_ang": 0.62, "bader_charge_e": -0.24, "atoms'_Hirshfeld_moments_muB": [0.0], "moment_of_the_cell_muB": 0.0, "highest_filled_and_lowest_empty_level_on_the_mesh_from_the_vacuum_eV": [-3.85, -0.93]}}, "free_atom's_unpaired_electrons": {"r²SCAN+rVV10": 2.0, "PBEsol": 2.0, "rev-vdW-DF2": 2.0, "HSE06+D3(BJ)": 2.0}, "bulk_metal_cohesive_energy_eV": {"r²SCAN+rVV10": 6.11, "PBEsol": 6.41, "rev-vdW-DF2": 5.9}, "clean_slab_in_r²SCAN+rVV10": {"band_edges_from_the_vacuum_on_a_2x2_mesh_through_Gamma_eV": [-4.8, -0.71]}, "other_runs": "Those of the lone adatom, the clean slab and the other references are in this pair's record of two atoms, and each smaller cluster's in its own.", "notes_on_the_results": {"doubts": ["The lone adatom lies 0.7 Å below the slab's highest atom but H, and so in the surface or a hollow of it.", "Under the flat cluster of 5, a slab atom over 4.5 Å away moved by 0.9 Å, so its energy may include a change of the surface itself.", "An atom of the heaped cluster of 5 lies 0.7 Å below the slab's highest atom but H, and so in the surface or a hollow of it.", "An atom of the heaped cluster lies 0.6 Å below the slab's highest atom but H, and so in the surface or a hollow of it.", "The flat cluster rests on top of the surface's caps, 1.2 Å higher than the foot of the heaped one, which reaches between them, so heaped less flat isn't a preference of shape. Starts at the lone adatom's depth left no lower intact flat one, though a flat one between them may have been missed.", "With 4 and 6 Pt a reacted structure lies lower in r²SCAN+rVV10, so the intact ones that the energies use are only metastable.", "The program questioned the state or energy of the free atom in PBEsol (fractionally_occupied_shell) and the free atom in rev-vdW-DF2 (fractionally_occupied_shell)."]}, "run_times": ["relaxations with a learned potential, and not DFT, 5 runs (126 atoms): 2 to 55 s each on one shared H100.", "search for a cluster's structures on the learned potential PET-MAD-S v1.6.0 (126 atoms): 954 s on 8 vCPUs (Intel Xeon).", "search for a cluster's structures on the learned potential PET-OMat-S v1.0.0 (126 atoms): 795 s on 8 vCPUs (AMD EPYC).", "r²SCAN+rVV10 points of a first look at a cluster, in the DFT code, 10 runs (126 atoms): 11 to 14 s each on one H100.", "r²SCAN+rVV10 points of a first look at a cluster (first steps chosen on PET-MAD-S v1.6.0, corrected to them), in the DFT code, 19 runs (126 atoms): 20 to 31 s each on one H100.", "r²SCAN+rVV10 points of a first look at a cluster (first steps chosen on PET-OMat-S v1.0.0, corrected to them), in the DFT code, 16 runs (126 atoms): 18 to 41 s each on one H100.", "r²SCAN+rVV10 points that relax a cluster (first steps chosen on PET-MAD-S v1.6.0, corrected to them), in the DFT code, 4 runs (126 atoms): 16 to 30 s each on one H100.", "r²SCAN+rVV10 points that relax a cluster (first steps chosen on PET-OMat-S v1.0.0, corrected to them), in the DFT code, 3 runs (126 atoms): 19 to 34 s each on one H100.", "r²SCAN+rVV10 points that relax a cluster, in the DFT code, 2 runs (126 atoms): 13 to 15 s each on one H100.", "r²SCAN+rVV10 points that relax a cluster, with the search for lower states (first steps chosen on PET-MAD-S v1.6.0, corrected to them), in the DFT code (126 atoms): 37 s on one H100.", "r²SCAN+rVV10 points that relax a cluster, with the search for lower states (first steps chosen on PET-OMat-S v1.0.0, corrected to them), in the DFT code, 2 runs (126 atoms): 38 to 39 s each on one H100.", "search for a cluster's structures at the lone adatom's depth, on the learned potential PET-MAD-S v1.6.0, 3 runs (126 atoms): 339 to 608 s each on 16 vCPUs (AMD EPYC, Intel Xeon).", "search for a cluster's structures at the lone adatom's depth, on the learned potential PET-OMat-S v1.0.0, 3 runs (126 atoms): 344 to 781 s each on 16 vCPUs (AMD EPYC).", "PBEsol points that relax a cluster, with the search for lower states (first steps chosen on PET-MAD-S v1.6.0, corrected to them), in the DFT code (126 atoms): 37 s on one H100.", "rev-vdW-DF2 points that relax a cluster, with the search for lower states (first steps chosen on PET-MAD-S v1.6.0, corrected to them), in the DFT code (126 atoms): 32 s on one H100.", "HSE06+D3(BJ) single point of a cluster on its slab, with the search for lower states, in the DFT code, 2 runs (126 atoms): 69 to 87 s each on one H100.", "r²SCAN+rVV10 single points of a cluster lifted off its slab, with the search for lower states, in the DFT code, 2 runs (6 atoms): 19 to 26 s each on one H100.", "PBEsol points that relax a cluster, with the search for lower states (first steps chosen on PET-OMat-S v1.0.0, corrected to them), in the DFT code (126 atoms): 37 s on one H100.", "rev-vdW-DF2 points that relax a cluster, with the search for lower states (first steps chosen on PET-OMat-S v1.0.0, corrected to them), in the DFT code (126 atoms): 40 s on one H100."]}